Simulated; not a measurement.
{"formula": "Sc2HfRh9", "space_group": "P4/mmm", "property": "Bader charges", "method": {"name": "r²SCAN, with Bader's analysis of the density", "program": "our DFT code", "known_error": "In our tests on over 100 crystals, our DFT code's and VASP's mean charges of an element differed by 0.01 e in the median, and by about 0.3 e at most, in perchlorates, where our DFT code's match a calculation with all the electrons."}, "notes": ["A Bader charge is not an oxidation state: in a salt it's usually smaller, and in an alloy it also counts how the atoms share the space.", "Our own script averages the atoms' charges, and gives any maximum of the density on a bond between two like atoms of a non-metal or metalloid to those atoms.", "Electrons between the atoms, as in an electride, count as an atom's unless the density has a maximum there.", "The values leave out spin–orbit coupling."], "values": {"mean_charges_e": {"Sc": 1.61, "Hf": 1.8, "Rh": -0.56}, "mean_basin_volumes_Å3": {"Sc": 9.2, "Hf": 11.5, "Rh": 16.5}}, "structure": {"cell": {"a": 3.906, "c": 11.693}, "sites": [["Sc", "2g", 0, 0, 0.3335], ["Hf", "1a", 0, 0, 0], ["Rh", "1c", 0.5, 0.5, 0], ["Rh", "2e", 0, 0.5, 0.5], ["Rh", "2h", 0.5, 0.5, 0.3339], ["Rh", "4i", 0, 0.5, 0.1667]], "relaxed_in": "r²SCAN", "starting_structure": "a guess, made by putting other elements into another crystal's structure, and relaxing or resizing it with learned potentials"}, "ground_state": {"method": "r²SCAN", "program": "our DFT code", "energy_above_hull_meV_per_atom": 0, "magnetic_order": "none"}, "run_times": {"this_property": ["Our DFT code, r²SCAN single point with Bader charges (12 atoms, 486 k-points): 47 s on 4 vCPUs (AMD EPYC)."]}}